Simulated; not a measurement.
{"formula": "CaBi15Ti12O48", "space_group": "P1", "property": "effective masses", "method": {"name": "r²SCAN without spin–orbit coupling or phonons, as the bare bands' conductivity masses, averaged over each edge's carriers at 300 K", "program": "The DFT code and BoltzTraP2 26.3.1"}, "notes": ["A carrier's mass is the harmonic mean over directions.", "The distance to the next band is the least at one k-point, among the states within 0.1 eV of the edge.", "A density-of-states mass is that of one band with both spins which would hold as many carriers.", "The moments are held in their order, which a real crystal may have lost at 300 K. Another order, even of nearly the same energy, can halve or double a heavy mass.", "Values are capped at 50 mₑ. A heavier mass is only rough, and the interpolation's noise can make it far too light.", "The calculated cell is nearly 2 copies of a smaller one. That folds the bands, so the next band can be the same one, brought from another wavevector.", "The remaining notes are on the crystal's structure and ground state.", "r²SCAN can choose the wrong magnetic order, or give one to a crystal that really has none."], "caution": "Some of these results are doubtful; see the notes after them.", "structure": {"cell": {"a": 5.425, "b": 10.762, "c": 16.872, "alpha": 90.03, "beta": 80.9, "gamma": 90.23}, "sites": [["Ca", "1a", 0.0038, 0.0023, 0.0028], ["Bi", "1a", 0.1137, 0.4984, 0.7382], ["Bi", "1a", 0.125, 1.0024, 0.7324], ["Bi", "1a", 0.2386, 0.0103, 0.4483], ["Bi", "1a", 0.2385, 0.5104, 0.4466], ["Bi", "1a", 0.3193, 0.2575, 0.294], ["Bi", "1a", 0.3209, 0.7605, 0.2919], ["Bi", "1a", 0.4723, 0.2412, 0.0035], ["Bi", "1a", 0.481, 0.7456, 0.0048], ["Bi", "1a", 0.613, 0.2469, 0.7392], ["Bi", "1a", 0.622, 0.7451, 0.7367], ["Bi", "1a", 0.7356, 0.238, 0.4483], ["Bi", "1a", 0.7407, 0.7381, 0.4461], ["Bi", "1a", 0.8205, 0.4887, 0.2937], ["Bi", "1a", 0.8223, 0.9905, 0.2934], ["Bi", "1a", 0.9742, 0.5011, 0.0039], ["Ti", "1a", 0.0897, 0.7549, 0.8675], ["Ti", "1a", 0.0902, 0.2499, 0.864], ["Ti", "1a", 0.224, 0.2547, 0.6119], ["Ti", "1a", 0.2294, 0.7481, 0.6102], ["Ti", "1a", 0.4571, 0.4956, 0.1259], ["Ti", "1a", 0.4654, 0.9974, 0.1234], ["Ti", "1a", 0.5907, 0.4961, 0.8634], ["Ti", "1a", 0.5991, 0.9933, 0.8682], ["Ti", "1a", 0.7223, 0.4973, 0.6113], ["Ti", "1a", 0.7317, 0.9934, 0.6115], ["Ti", "1a", 0.9524, 0.2465, 0.1269], ["Ti", "1a", 0.9585, 0.755, 0.1229], ["O", "1a", 0.0358, 0.3988, 0.615], ["O", "1a", 0.0509, 0.9011, 0.6152], ["O", "1a", 0.0527, 0.1278, 0.3694], ["O", "1a", 0.0527, 0.628, 0.3677], ["O", "1a", 0.0514, 0.3781, 0.3686], ["O", "1a", 0.0529, 0.8784, 0.3678], ["O", "1a", 0.076, 0.7148, 0.9785], ["O", "1a", 0.0869, 0.2144, 0.9739], ["O", "1a", 0.1975, 0.7965, 0.7476], ["O", "1a", 0.1985, 0.2859, 0.7442], ["O", "1a", 0.2251, 0.8807, 0.0844], ["O", "1a", 0.2233, 0.3801, 0.0909], ["O", "1a", 0.2481, 0.1366, 0.1085], ["O", "1a", 0.263, 0.639, 0.109], ["O", "1a", 0.2854, 0.7184, 0.5055], ["O", "1a", 0.2878, 0.2156, 0.5074], ["O", "1a", 0.3491, 0.6047, 0.8423], ["O", "1a", 0.3464, 0.0973, 0.8319], ["O", "1a", 0.4128, 0.8476, 0.8766], ["O", "1a", 0.4195, 0.344, 0.8722], ["O", "1a", 0.41, 0.9723, 0.2273], ["O", "1a", 0.4106, 0.4745, 0.2296], ["O", "1a", 0.4456, 0.6084, 0.6461], ["O", "1a", 0.4462, 0.1012, 0.649], ["O", "1a", 0.5382, 0.3462, 0.6155], ["O", "1a", 0.5459, 0.8459, 0.6168], ["O", "1a", 0.5525, 0.1196, 0.3689], ["O", "1a", 0.5506, 0.3694, 0.3692], ["O", "1a", 0.554, 0.6193, 0.3679], ["O", "1a", 0.5329, 0.034, 0.9759], ["O", "1a", 0.5537, 0.8694, 0.3677], ["O", "1a", 0.5784, 0.5262, 0.9765], ["O", "1a", 0.699, 0.4627, 0.7452], ["O", "1a", 0.7198, 0.9567, 0.746], ["O", "1a", 0.7198, 0.8661, 0.0887], ["O", "1a", 0.7276, 0.3685, 0.0908], ["O", "1a", 0.7435, 0.1133, 0.109], ["O", "1a", 0.7617, 0.6094, 0.1073], ["O", "1a", 0.7832, 0.5303, 0.5067], ["O", "1a", 0.7867, 0.0299, 0.5073], ["O", "1a", 0.8435, 0.1402, 0.8428], ["O", "1a", 0.8534, 0.6425, 0.8416], ["O", "1a", 0.9062, 0.8986, 0.8851], ["O", "1a", 0.9155, 0.3966, 0.874], ["O", "1a", 0.9081, 0.2689, 0.2308], ["O", "1a", 0.9164, 0.7768, 0.2268], ["O", "1a", 0.9487, 0.6412, 0.6461], ["O", "1a", 0.9521, 0.137, 0.648]], "relaxed_in": "r²SCAN", "starting_structure": "a guess, made by putting other elements into another crystal's structure, and relaxing or resizing it with learned potentials"}, "values": {"electron_mass_mₑ": 6.1, "electron_masses_by_direction_mₑ": {"at 8° from [110]": 3.1, "at 29° from [1−10]": 5.8, "normal to the ab plane": "over 50"}, "electron_density_of_states_mass_mₑ": 2.3, "effective_density_of_conduction_states_at_300_K_per_cm3": 8.6e+19, "distance_to_the_next_conduction_band_of_its_spin_eV": 2.39, "distance_to_the_conduction_bottom_of_the_other_spin_eV": 2.39, "hole_mass_mₑ": 3.7, "hole_masses_by_direction_mₑ": {"at 2° from b": 1.6, "at 2° from a": 5.1, "normal to the ab plane": "over 50"}, "hole_density_of_states_mass_mₑ": 2.7, "effective_density_of_valence_states_at_300_K_per_cm3": 1.1e+20, "distance_to_the_next_valence_band_of_its_spin_eV": 0.03, "distance_to_the_valence_top_of_the_other_spin_eV": 0.03}, "ground_state": {"method": "r²SCAN", "program": "dft", "energy_above_hull_meV_per_atom": 9, "magnetic_order": "ferromagnetic", "kind_of_order_is_decided_in_this_method": false}, "notes_on_the_results": {"notes": ["Electrons: 3.12 mₑ at 8° from [110], 5.78 at 29° from [1−10] and 2200 normal to the ab plane, with a harmonic mean of 6.07. Their density-of-states mass, that of one band with both spins which would hold as many carriers as all their valleys do, is 2.28 mₑ. At the edge's own wavevector, the next band of its spin lies 2.39 eV higher. Among the states within 0.1 eV of the edge, that vertical distance is no smaller. The other spin's edge lies about 2.39 eV higher.", "Holes: 1.62 mₑ at 2° from b, 5.06 at 2° from a and 2300 normal to the ab plane, with a harmonic mean of 3.68. Their density-of-states mass, that of one band with both spins which would hold as many carriers as all their valleys do, is 2.75 mₑ. At the edge's own wavevector, the next band of its spin lies 0.35 eV lower. Among the states within 0.1 eV of the edge, that vertical distance falls to about 0.03 eV. The other spin's edge lies about 0.03 eV lower.", "The gap of these bands, 0.24 eV, is well under HSE06's, 0.88, so their edges may be other states than the real ones, or have other shapes.", "The remaining notes are on the crystal's structure and ground state.", "The magnetic order is undecided, since the lowest states are too close to rank with confidence.", "The gap depends on the order: in r²SCAN and on the same k-points, another state, with opposed spins and no net moment, has a gap that is 0.05 eV wider.", "The ground state's band edges weren't searched for again with spin–orbit coupling, so its gap with that may be too wide.", "In r²SCAN, a gap as narrow as this crystal's is often half the real one, or less."], "on_the_method": {"known_error": "We have no test on magnets or on bands as narrow as its electrons' and holes', whose masses depend strongly on the functional, and whose real carriers often hop as small polarons."}}, "run_times": {"this_property": ["r²SCAN single point with band energies, 9 runs (76 atoms, 42 k-points, spin-polarised): from 4.8 min (bands at 107 k-points) to 25 min (bands at 160 k-points) on 16 vCPUs, summing to 1.8 h.", "BoltzTraP2, band interpolation and Boltzmann transport (76 atoms, 14 bands, 432 irreducible k-points): 5 s on 4 vCPUs (AMD EPYC).", "Together these used 28 vCPU-hours."]}}